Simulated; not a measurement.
{"formula": "FeTi6S12", "space_group": "C2/m", "property": "plasma frequency and Fermi velocity", "method": {"name": "r²SCAN", "program": "The DFT code and BoltzTraP2 26.3.1", "known_error": "In our tests on 28 metals, its plasma frequencies missed the measured ones by 13% in the median and were mostly too high, most of all in the magnets Fe and FeSn, at 1.7 and 2.6 times the measured."}, "notes": ["BoltzTraP2 interpolated the bands from 167 irreducible k-points. The sums over the Fermi surface are at 300 K, without spin–orbit coupling. The plasma frequency is Drude's, unscreened. All electrons are taken to have one mean free path λ, which isn't calculated. Correlations that make electrons heavier are left out.", "These are the figures of the magnetic order that is given, and can change much with that order.", "The remaining notes are on the crystal's structure and ground state.", "Without a U, r²SCAN can turn an insulating sulfide or selenide with moments into a metal, as r²SCAN did GaV₄S₈ in our tests, though most such metals had no gap in HSE06 either.", "r²SCAN can give a metal moments that are too large, or that the real one lacks, and can choose the wrong order."], "values": {"plasma_frequency_eV": 1.46, "rms_fermi_velocity_1e5_m_per_s": 2.45, "resistivity_times_mean_free_path_1e-16_ohm_m2": 59.7, "lowest_plasma_frequency_eV": 1.03, "highest_plasma_frequency_eV": 1.73, "resistivity_times_mean_free_path_along_best_axis_1e-16_ohm_m2": 43.3, "resistivity_times_mean_free_path_along_worst_axis_1e-16_ohm_m2": 103, "spin_polarisation_of_current_percent": -15}, "structure": {"cell": {"a": 12.972, "b": 10.263, "c": 5.939, "beta": 116.95}, "sites": [["Fe", "2a", 0, 0, 0], ["Ti", "4i", 0.2515, 0, 0.252], ["Ti", "8j", 0.2495, 0.3329, 0.2561], ["S", "4i", 0.1243, 0, 0.4584], ["S", "4i", 0.369, 0, 0.0323], ["S", "8j", 0.1259, 0.1684, 0.9607], ["S", "8j", 0.1279, 0.3336, 0.4621]], "relaxed_in": "r²SCAN", "starting_structure": "a guess, made by putting other elements into another crystal's structure, and relaxing or resizing it with learned potentials"}, "ground_state": {"method": "r²SCAN", "program": "dft", "energy_above_hull_meV_per_atom": 0, "magnetic_order": "ferromagnetic"}, "notes_on_the_results": {"notes": ["The plasma frequency is 1.73 eV at 5° from c, 1.54 along b and 1.03 at 5° from the normal to the bc plane, with a root mean square of 1.46.", "The resistivity times λ is 43.3 × 10⁻¹⁶ Ω m² at 7° from c, 57.2 along b and 103 at 7° from the normal to the bc plane, with a harmonic mean of 59.7.", "The mean plasma frequency is 0.95 eV for the majority spin and 1.11 eV for the minority spin, which add in squares. In these sums the two spins have 0.10 and 0.15 states per eV and atom, with root-mean-square velocities of 2.56 and 2.38 × 10⁵ m/s. With one relaxation time, the current's spin polarisation is 15%, in favour of the minority spin."]}, "run_times": {"this_property": ["r²SCAN single point with band energies, 3 runs (19 atoms, 704 k-points, spin-polarised): from 1.9 min (bands at 72 k-points) to 2.3 min (bands at 320 k-points) on 16 vCPUs (AMD EPYC), summing to 6.1 min.", "BoltzTraP2, band interpolation and Boltzmann transport, 2 runs (19 atoms, 12 bands): 4 s (72 irreducible k-points) and 5 s (167 irreducible k-points) on 4 vCPUs (AMD EPYC).", "Together these used 98 vCPU-minutes."]}}